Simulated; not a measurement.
{"formula": "Ca3YRhO6", "space_group": "R-3c", "property": "effective masses", "method": {"name": "r²SCAN without spin–orbit coupling or phonons, as the bare bands' conductivity masses, averaged over each edge's carriers at 300 K", "program": "The DFT code and BoltzTraP2 26.3.1"}, "notes": ["A carrier's mass is the harmonic mean over directions.", "The distance to the next band is the least at one k-point, among the states within 0.1 eV of the edge.", "Coordinates of k are in the reciprocal axes of the conventional cell.", "The remaining notes are on the crystal's structure and ground state.", "In our tests on compounds of Rh, Ir, Pd, Pt or Au with oxygen or a halogen, the gap in r²SCAN was typically 30 to 50% narrower than HSE06's, which may itself be too wide."], "caution": "Some of these results are doubtful; see the notes after them.", "structure": {"cell": {"a": 9.339, "c": 11.086}, "sites": [["Ca", "18e", 0.3682, 0, 0.25], ["Y", "6a", 0, 0, 0.25], ["Rh", "6b", 0, 0, 0], ["O", "36f", 0.0281, 0.1894, 0.3892]], "relaxed_in": "r²SCAN", "starting_structure": "a guess, made by putting other elements into a known structure and scaling its cell"}, "values": {"electron_mass_mₑ": 5.0, "electron_masses_by_direction_mₑ": {"in the ab plane": 5.3, "along c": 4.4}, "electron_density_of_states_mass_mₑ": 15, "effective_density_of_conduction_states_at_300_K_per_cm3": 1.4e+21, "conduction_bottom_at": "near k = (0.33, 0, 0.58)", "distance_to_the_next_conduction_band_eV": 0.0, "hole_mass_mₑ": 4.1, "hole_masses_by_direction_mₑ": {"in the ab plane": 3.8, "along c": 4.7}, "hole_density_of_states_mass_mₑ": 7.9, "effective_density_of_valence_states_at_300_K_per_cm3": 5.6e+20, "valence_top_at": "zone-boundary point k = (0.5, 0.5, 0)", "distance_to_the_next_valence_band_eV": 0.0}, "ground_state": {"method": "r²SCAN", "program": "dft", "energy_above_hull_meV_per_atom": 37, "magnetic_order": "none"}, "notes_on_the_results": {"on_the_method": {"known_error": "We have no test on bands as narrow as its electrons' and holes', whose masses depend strongly on the functional, and whose real carriers often hop as small polarons."}}, "run_times": {"this_property": ["r²SCAN single point with band energies, 2 runs (22 atoms, 32 k-points): 11 s (bands at 1 k-point) and 17 s (bands at 28 k-points) on 4 vCPUs (AMD EPYC).", "r²SCAN single point with band energies, 4 runs (22 atoms, 32 k-points): from 22 s (bands at 260 k-points) to 45 s (bands at 320 k-points) on 16 vCPUs (AMD EPYC), summing to 2.1 min.", "BoltzTraP2, band interpolation and Boltzmann transport (22 atoms, 9 bands, 428 irreducible k-points): 6 s on 4 vCPUs (AMD EPYC).", "Together these used 37 vCPU-minutes."]}}